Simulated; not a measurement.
{"formula": "Cm(CO3)F", "space_group": "P-62m", "property": "magnetic ground state among collinear orders", "method": {"name": "r²SCAN", "program": "dft", "known_error": "On compounds of Ce, Yb and the actinides in our tests, it told rightly whether a magnet has a net moment or is an antiferromagnet in 29 of 41, and gave moments to 30 of 43 that have no magnetic order."}, "notes": ["The moments are spins alone, and a site's is that within a sphere whose radius is about 0.4 of its atom's shortest bond.", "The values with spin–orbit coupling rest on a further run, with no atom moved and the spins started along c. All the others leave it out.", "Nearly all the compounds of Cm from which the hull is built are copies of like elements' compounds, so a missing competing phase is likelier than usual.", "The gap in r²SCAN is typically 20 to 30% too narrow, by our tests.", "With spin–orbit coupling a gap in r²SCAN is usually too narrow, so it needn't be nearer the real one than the gap without."], "caution": "Some of these results are doubtful; see the notes after them.", "structure": {"cell": {"a": 7.102, "c": 4.84}, "sites": [["Cm", "3f", 0.3249, 0, 0], ["C", "3g", 0.6045, 0, 0.5], ["O", "3g", 0.4225, 0, 0.5], ["O", "6i", 0.6901, 0, 0.268], ["F", "1a", 0, 0, 0], ["F", "2c", "1/3", "2/3", 0]], "relaxed_in": "r²SCAN", "starting_structure": "a guess, made by putting other elements into another crystal's structure, with its cell estimated from like compounds, by learned potentials and a fit to DFT's volumes"}, "values": {"magnetic_order": "antiferromagnetic", "kind_of_order_is_decided_in_this_method": true, "net_moment_μB_per_formula_unit": 0.0, "site_moments_μB": {"Cm": [6.42, -6.42]}, "with_spin_orbit": {"sizes_of_spin_moments_μB": {"Cm": 6.25}}, "without_it_on_the_same_k_points": {"sizes_of_spin_moments_μB": {"Cm": 6.42}}, "list_of_orders": [{"order": "the ground state's order (spins opposed in none of the Cm–Cm pairs at 4.00 Å, none at 4.15 Å, all at 4.84 Å and none at 7.10 Å)", "energy_meV_per_magnetic_atom": -0.6}, {"order": "spins opposed in none of the Cm–Cm pairs at 4.00 Å, 2/3 at 4.15 Å, all at 4.84 Å and 2/3 at 7.10 Å", "energy_meV_per_magnetic_atom": -0.5}, {"order": "parallel spins", "energy_meV_per_magnetic_atom": 0}, {"order": "spins opposed in 2/3 of the Cm–Cm pairs at 4.00 Å, 2/3 at 4.15 Å, all at 4.84 Å and none at 7.10 Å", "energy_meV_per_magnetic_atom": 0.0}]}, "ground_state": {"method": "r²SCAN", "program": "dft", "energy_above_hull_meV_per_atom": 0}, "notes_on_the_results": {"notes": ["By their coarse meshes of k-points, the list's energies can be several meV off.", "The lowest orders that were compared lie within 1 meV per magnetic atom of each other, so in this method the crystal would order only below about 10 K, if at all, unless other pairs of spins couple more strongly.", "Spins are parallel out to 4.15 Å, and opposed in all of the Cm–Cm pairs at 4.84 Å and in all at 6.28 Å. The spins form alternating (001) layers, 4.8 Å apart. The pairs that O bridges at over 140° are Cm–O–Cm at 4.84 Å (148°), all opposed.", "This is the lowest state found from nine collinear starts. The list's distances and energies, per Cm, are from rougher runs with fewer k-points, on the structure relaxed from parallel spins. With the full k-points, and relaxed only where that promised a gain, this state lies 0.6 meV per Cm below parallel spins. Relaxing this order promised next to no gain, so its structure is the one to which the parallel start relaxed. The list leaves out further states, from +0.1 up.", "The ground state's band edges weren't searched for again with spin–orbit coupling, so its gap with that may be too wide."]}}